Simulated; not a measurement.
{"series": "On bare NiO(100), one Ni atom takes 2 Cl and then one CO after another", "what_changes": "their number", "about": "These values are gathered from the members' own records, and the series may have further members that aren't given here. A pair of members is compared in the methods that have both. The methods disagree on it if two put it in opposite orders, each by more than any stated margin, and it's otherwise too close to tell if one is within that margin. Signs are counted likewise. A percentage is null where the mean size is within the margin. Agreement between methods doesn't show that they're right.", "quantities": [{"quantity": "the energy to take up the last ligand, in eV", "methods_and_checks": ["A model of a step in thermal atomic layer etching. Materials and reagents are varied systematically, so this pair needn't be a known or workable etch. Each value is the energy of its equation's right side less the left, so a large positive one is a very unfavourable step. What isn't in square brackets is a gas. Each gas is the one written molecule, though some would condense or form dimers, as those of Al and Ga do strongly. Plane-wave PAW DFT, with no zero-point terms. Learned potentials proposed the structures, r²SCAN+rVV10 converged them, and any other method is a single point on those. RPBE has no dispersion term, so can put a state that dispersion binds, as it does a large adsorbed molecule, far too high. This sort of step hasn't been checked against measurements on surfaces. With two or more ligands on the atom, one search alone can miss a far lower form. "], "members": [{"member": "1", "note": "[Ni with 2 Cl, 2 H] + CO → [Ni with 2 Cl and 1 CO, 2 H]. With 2 Cl and 1 CO, the Ni atom has moved 3.2 Å from its site, and is already partly removed. By a learned potential, the surface with 2 Cl and 1 CO on its Ni atom and 2 H on its O atoms is metastable by about 0.4 eV. HSE06-D3(BJ) is less sure here.", "r²SCAN+rVV10": -0.83, "HSE06-D3(BJ)": 0.2, "rev-vdW-DF2": -1.47, "RPBE": -0.79}, {"member": "2", "note": "[Ni with 2 Cl and 1 CO, 2 H] + CO → [Ni with 2 Cl and 2 CO, 2 H]. With 2 Cl and 1 CO, the Ni atom has moved 3.2 Å from its site, and is already partly removed. In r²SCAN+rVV10 another spin of the surface lies within 0.3 eV, which the other methods didn't calculate and may prefer. With 2 Cl and 2 CO, the Ni atom has moved 3.5 Å from its site, and is already partly removed. By a learned potential, the surface with 2 Cl and 2 CO on its Ni atom and 2 H on its O atoms is metastable by about 0.8 eV. HSE06-D3(BJ) is less sure here. Its own record lists a doubt.", "r²SCAN+rVV10": -0.56, "HSE06-D3(BJ)": 0.05, "rev-vdW-DF2": -1.05, "RPBE": -0.67}], "agreement": {"margin": 0.03, "all methods but RPBE": {"on_each_member's_sign": {"agree": 0, "disagree": 2}, "on_each_pair's_order": {"agree": 0, "disagree": 1}}, "all methods": {"on_each_member's_sign": {"agree": 0, "disagree": 2}, "on_each_pair's_order": {"agree": 0, "disagree": 1}}, "HSE06-D3(BJ) against r²SCAN+rVV10": {"on_each_member's_sign": {"agree": 0, "disagree": 2}, "on_each_pair's_order": {"agree": 0, "disagree": 1}, "mean_difference": 0.82, "mean_absolute_difference_as_percent_of_the_mean_size": 118.0, "mean_absolute_difference_in_changes_between_members_as_percent_of_their_mean_size": 155.6}, "rev-vdW-DF2 against r²SCAN+rVV10": {"on_each_member's_sign": {"agree": 2, "disagree": 0}, "on_each_pair's_order": {"agree": 1, "disagree": 0}, "mean_difference": -0.565, "mean_absolute_difference_as_percent_of_the_mean_size": 81.3, "mean_absolute_difference_in_changes_between_members_as_percent_of_their_mean_size": 55.6}, "RPBE against r²SCAN+rVV10": {"on_each_member's_sign": {"agree": 2, "disagree": 0}, "on_each_pair's_order": {"agree": 1, "disagree": 0}, "mean_difference": -0.035, "mean_absolute_difference_as_percent_of_the_mean_size": 10.8, "mean_absolute_difference_in_changes_between_members_as_percent_of_their_mean_size": 55.6}}}, {"quantity": "the energy for the atom to leave with its ligands, in eV", "methods_and_checks": ["A model of a step in thermal atomic layer etching. Materials and reagents are varied systematically, so this pair needn't be a known or workable etch. Each value is the energy of its equation's right side less the left, so a large positive one is a very unfavourable step. What isn't in square brackets is a gas. Each gas is the one written molecule, though some would condense or form dimers, as those of Al and Ga do strongly. Plane-wave PAW DFT, with no zero-point terms. Learned potentials proposed the structures, r²SCAN+rVV10 converged them, and any other method is a single point on those. RPBE has no dispersion term, so can put a state that dispersion binds, as it does a large adsorbed molecule, far too high. This sort of step hasn't been checked against measurements on surfaces. With two or more ligands on the atom, one search alone can miss a far lower form. "], "members": [{"member": "1", "note": "[Ni with 2 Cl and 1 CO, 2 H] → [vacancy, 2 H] + NiCl₂(CO). With 2 Cl and 1 CO, the Ni atom has moved 3.2 Å from its site, and is already partly removed. In r²SCAN+rVV10 another spin of NiCl₂(CO) lies within 0.3 eV, which the other methods didn't calculate and may prefer. By a learned potential, the surface with 2 Cl and 1 CO on its Ni atom and 2 H on its O atoms is metastable by about 0.4 eV. HSE06-D3(BJ) is less sure here.", "r²SCAN+rVV10": 3.14, "HSE06-D3(BJ)": 2.48, "rev-vdW-DF2": 3.11, "RPBE": 1.49}, {"member": "2", "note": "[Ni with 2 Cl and 2 CO, 2 H] → [vacancy, 2 H] + NiCl₂(CO)₂. In r²SCAN+rVV10 another spin of the surface lies within 0.3 eV, which the other methods didn't calculate and may prefer. With 2 Cl and 2 CO, the Ni atom has moved 3.5 Å from its site, and is already partly removed. By a learned potential, the surface with 2 Cl and 2 CO on its Ni atom and 2 H on its O atoms is metastable by about 0.8 eV. HSE06-D3(BJ) is less sure here. Its own record lists a doubt.", "r²SCAN+rVV10": 2.55, "HSE06-D3(BJ)": 1.57, "rev-vdW-DF2": 2.71, "RPBE": 1.15}], "agreement": {"margin": 0.03, "all methods but RPBE": {"on_each_member's_sign": {"agree": 2, "disagree": 0}, "on_each_pair's_order": {"agree": 1, "disagree": 0}}, "all methods": {"on_each_member's_sign": {"agree": 2, "disagree": 0}, "on_each_pair's_order": {"agree": 1, "disagree": 0}}, "HSE06-D3(BJ) against r²SCAN+rVV10": {"on_each_member's_sign": {"agree": 2, "disagree": 0}, "on_each_pair's_order": {"agree": 1, "disagree": 0}, "mean_difference": -0.82, "mean_absolute_difference_as_percent_of_the_mean_size": 28.8, "mean_absolute_difference_in_changes_between_members_as_percent_of_their_mean_size": 54.2}, "rev-vdW-DF2 against r²SCAN+rVV10": {"on_each_member's_sign": {"agree": 2, "disagree": 0}, "on_each_pair's_order": {"agree": 1, "disagree": 0}, "mean_difference": 0.065, "mean_absolute_difference_as_percent_of_the_mean_size": 3.3, "mean_absolute_difference_in_changes_between_members_as_percent_of_their_mean_size": 32.2}, "RPBE against r²SCAN+rVV10": {"on_each_member's_sign": {"agree": 2, "disagree": 0}, "on_each_pair's_order": {"agree": 1, "disagree": 0}, "mean_difference": -1.52, "mean_absolute_difference_as_percent_of_the_mean_size": 53.6, "mean_absolute_difference_in_changes_between_members_as_percent_of_their_mean_size": 42.4}}}, {"quantity": "the energy of the whole removal from this site, in eV", "methods_and_checks": ["A model of a step in thermal atomic layer etching. Materials and reagents are varied systematically, so this pair needn't be a known or workable etch. Each value is the energy of its equation's right side less the left, so a large positive one is a very unfavourable step. What isn't in square brackets is a gas. Each gas is the one written molecule, though some would condense or form dimers, as those of Al and Ga do strongly. Plane-wave PAW DFT, with no zero-point terms. Learned potentials proposed the structures, r²SCAN+rVV10 converged them, and any other method is a single point on those. RPBE has no dispersion term, so can put a state that dispersion binds, as it does a large adsorbed molecule, far too high. This sort of step hasn't been checked against measurements on surfaces. With two or more ligands on the atom, one search alone can miss a far lower form. "], "members": [{"member": "1", "note": "[surface] + 2 HCl + CO → [vacancy, 2 H] + NiCl₂(CO). In r²SCAN+rVV10 another spin of NiCl₂(CO) lies within 0.3 eV, which the other methods didn't calculate and may prefer. HSE06-D3(BJ) is less sure here.", "r²SCAN+rVV10": -0.19, "HSE06-D3(BJ)": 0.15, "rev-vdW-DF2": -0.68, "RPBE": -0.73, "ωB97M-V": 0.44}, {"member": "2", "note": "[surface] + 2 HCl + 2 CO → [vacancy, 2 H] + NiCl₂(CO)₂. The Ni ion's spin changes, on which methods differ much. HSE06-D3(BJ) is less sure here. Its own record lists a doubt.", "r²SCAN+rVV10": -1.35, "HSE06-D3(BJ)": -0.72, "rev-vdW-DF2": -2.12, "RPBE": -1.74, "ωB97M-V": -0.27}], "agreement": {"margin": 0.03, "all methods but RPBE": {"on_each_member's_sign": {"agree": 1, "disagree": 1}, "on_each_pair's_order": {"agree": 1, "disagree": 0}}, "all methods": {"on_each_member's_sign": {"agree": 1, "disagree": 1}, "on_each_pair's_order": {"agree": 1, "disagree": 0}}, "HSE06-D3(BJ) against r²SCAN+rVV10": {"on_each_member's_sign": {"agree": 1, "disagree": 1}, "on_each_pair's_order": {"agree": 1, "disagree": 0}, "mean_difference": 0.485, "mean_absolute_difference_as_percent_of_the_mean_size": 63.0, "mean_absolute_difference_in_changes_between_members_as_percent_of_their_mean_size": 25.0}, "rev-vdW-DF2 against r²SCAN+rVV10": {"on_each_member's_sign": {"agree": 2, "disagree": 0}, "on_each_pair's_order": {"agree": 1, "disagree": 0}, "mean_difference": -0.63, "mean_absolute_difference_as_percent_of_the_mean_size": 81.8, "mean_absolute_difference_in_changes_between_members_as_percent_of_their_mean_size": 24.1}, "ωB97M-V against r²SCAN+rVV10": {"on_each_member's_sign": {"agree": 1, "disagree": 1}, "on_each_pair's_order": {"agree": 1, "disagree": 0}, "mean_difference": 0.855, "mean_absolute_difference_as_percent_of_the_mean_size": 111.0, "mean_absolute_difference_in_changes_between_members_as_percent_of_their_mean_size": 38.8}, "RPBE against r²SCAN+rVV10": {"on_each_member's_sign": {"agree": 2, "disagree": 0}, "on_each_pair's_order": {"agree": 1, "disagree": 0}, "mean_difference": -0.465, "mean_absolute_difference_as_percent_of_the_mean_size": 60.4, "mean_absolute_difference_in_changes_between_members_as_percent_of_their_mean_size": 12.9}}}, {"quantity": "the energy of the whole removal from the bulk crystal, in eV", "methods_and_checks": ["A model of a step in thermal atomic layer etching. Materials and reagents are varied systematically, so this pair needn't be a known or workable etch. Each value is the energy of its equation's right side less the left, so a large positive one is a very unfavourable step. What isn't in square brackets is a gas. Each gas is the one written molecule, though some would condense or form dimers, as those of Al and Ga do strongly. Plane-wave PAW DFT, with no zero-point terms. Learned potentials proposed the structures, r²SCAN+rVV10 converged them, and any other method is a single point on those. RPBE has no dispersion term, so can put a state that dispersion binds, as it does a large adsorbed molecule, far too high. This sort of step hasn't been checked against measurements on surfaces. With two or more ligands on the atom, one search alone can miss a far lower form. "], "members": [{"member": "1", "note": "[Ni's share of the crystal] + 2 HCl + CO → NiCl₂(CO) + H₂O. In r²SCAN+rVV10 another spin of NiCl₂(CO) lies within 0.3 eV, which the other methods didn't calculate and may prefer.", "r²SCAN+rVV10": 0.22, "HSE06-D3(BJ)": 0.35, "rev-vdW-DF2": -0.35, "RPBE": -1.03, "ωB97M-V": 0.69}, {"member": "2", "note": "[Ni's share of the crystal] + 2 HCl + 2 CO → NiCl₂(CO)₂ + H₂O. The Ni ion's spin changes, on which methods differ much. Its own record lists a doubt.", "r²SCAN+rVV10": -0.93, "HSE06-D3(BJ)": -0.51, "rev-vdW-DF2": -1.79, "RPBE": -2.04, "ωB97M-V": -0.02}], "agreement": {"margin": 0.03, "all methods but RPBE": {"on_each_member's_sign": {"agree": 0, "disagree": 1, "too_close_to_tell": 1}, "on_each_pair's_order": {"agree": 1, "disagree": 0}}, "all methods": {"on_each_member's_sign": {"agree": 0, "disagree": 1, "too_close_to_tell": 1}, "on_each_pair's_order": {"agree": 1, "disagree": 0}}, "HSE06-D3(BJ) against r²SCAN+rVV10": {"on_each_member's_sign": {"agree": 2, "disagree": 0}, "on_each_pair's_order": {"agree": 1, "disagree": 0}, "mean_difference": 0.275, "mean_absolute_difference_as_percent_of_the_mean_size": 47.8, "mean_absolute_difference_in_changes_between_members_as_percent_of_their_mean_size": 25.2}, "rev-vdW-DF2 against r²SCAN+rVV10": {"on_each_member's_sign": {"agree": 1, "disagree": 1}, "on_each_pair's_order": {"agree": 1, "disagree": 0}, "mean_difference": -0.715, "mean_absolute_difference_as_percent_of_the_mean_size": 124.3, "mean_absolute_difference_in_changes_between_members_as_percent_of_their_mean_size": 25.2}, "ωB97M-V against r²SCAN+rVV10": {"on_each_member's_sign": {"agree": 1, "disagree": 0, "too_close_to_tell": 1}, "on_each_pair's_order": {"agree": 1, "disagree": 0}, "mean_difference": 0.69, "mean_absolute_difference_as_percent_of_the_mean_size": 120.0, "mean_absolute_difference_in_changes_between_members_as_percent_of_their_mean_size": 38.3}, "RPBE against r²SCAN+rVV10": {"on_each_member's_sign": {"agree": 1, "disagree": 1}, "on_each_pair's_order": {"agree": 1, "disagree": 0}, "mean_difference": -1.18, "mean_absolute_difference_as_percent_of_the_mean_size": 205.2, "mean_absolute_difference_in_changes_between_members_as_percent_of_their_mean_size": 12.2}}}]}